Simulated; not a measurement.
{"property": "energy of slip along a plane", "host": "Al3Sc", "host_structure": "L1₂", "slip": "slip by 1/6[1 1 -2] on (1 1 1)", "condition": "−3% of normal strain", "series": ["The slip by 1/6[1 1 -2] on (1 1 1) in L1₂ Al3Sc, by normal strain"], "definition": "It's the generalised stacking-fault energy: the excess over the perfect crystal, for each unit of area, as the crystal above a plane slips on that below. Its highest value is the unstable fault energy, and isn't a dislocation's Peierls barrier. On the straight path the atoms and the cell relax only along the normal. No atom relaxes along the vector, and the plane keeps its smallest cell, so a lower route may exist. Where the plane has unlike gaps between its layers of atoms, the curve is for one of them, which the structure shows. The strain lies along the normal, with the plane's lattice held. Every functional's energy is at r²SCAN's constant normal stress, and counts the work done against that, which is most of the strain's effect, so their agreement on it says little.", "method": "r²SCAN, with plane waves and PAW, in a leaning periodic cell of 40 atoms with no vacuum, and one slip plane in its 23 Å. The learned potential PET-MAD mapped 77 shifts, up to 0.6 Å to either side of the straight path, in the unstrained neutral crystal. It found no route over 4% lower, and r²SCAN's top fell by under 2% when it was shaken and freed sideways. The plane waves faded out smoothly about a cutoff of 330 eV, with Gaussian smearing of 0.2 eV, and energies are taken to zero width. It was relaxed on 10×10×3 k-points, and its energy is on 14×14×4. The DFT code's search for lower electronic states ran on each final structure, on the coarser mesh, and included magnetic ones. PBEsol, RPBE and LDA repeated the highest points and the end as single points on r²SCAN's structures, at 300, 300 and 300 eV. The structures were scaled by 0.996 for PBEsol, 1.013 for RPBE and 0.987 for LDA, which brings the pure host to that functional's own volume. There is no spin–orbit coupling, and no vibration or temperature. Neighbours are listed out to 3.53 Å, or to 1.22 times the nearest one's distance if that is more.", "known_errors": "The energy of slip hasn't been checked against measurements. Cells half as long again moved six curves' tops by 0.3% on average. A search on a wider grid, with about four times the points, found no lower unbroken path for any of 20 curves drawn at random. The effect of strain or of carriers hasn't been checked against measurements.", "geometry_r2SCAN": {"vector_in_the_printed_cells_ang": [-1.445, -0.834, 0.0], "its_length_ang": 1.668, "gap_between_the_atomic_planes_ang": 2.289}, "straight_path": {"highest_energy_mJ_per_m2": {"r2SCAN": 757, "PBEsol": 710, "RPBE": 644, "LDA": 754}, "agreement": "The methods agree on the sign. They span 113, or 16% of their mean size.", "its_share_of_the_vector": 0.77, "steepest_slope_r2SCAN_GPa": 9.27, "curve_r2SCAN": {"share_of_the_vector": [0.1, 0.2, 0.3, 0.4, 0.5, 0.6, 0.7, 0.77, 0.8, 0.9, 1.0], "energy_mJ_per_m2": [42.0, 152, 298, 451, 587, 690, 746, 757, 755, 732, 708], "restoring_stress_GPa": [4.9, 7.98, 9.16, 8.79, 7.23, 4.8, 1.9, 0.03, -0.62, -1.72, -0.63], "expansion_along_the_normal_ang": [0.01, 0.03, 0.06, 0.09, 0.11, 0.13, 0.16, 0.16, 0.17, 0.17, 0.17], "shortest_distance_across_the_plane_ang": ["Al–Al 2.79", "Al–Al 2.77", "Al–Al 2.77", "Al–Al 2.77", "Al–Al 2.77", "Al–Al 2.78", "Al–Al 2.78", "Al–Al 2.79", "Al–Al 2.80", "Al–Al 2.81", "Al–Al 2.80"]}, "at_the_highest_point_r2SCAN": {"on_the_coarser_mesh_mJ_per_m2": 755, "nearest_inequivalent_atoms": [{"element": "Sc", "height_ang": -1.22, "neighbours_ang": "2 Al at 2.791, 1 Al at 2.805, 2 Al at 2.873, 6 Al at 2.891, 1 Sc at 3.260", "bader_charge_e": 1.25}, {"element": "Al", "height_ang": -1.13, "neighbours_ang": "1 Al at 2.791, 1 Sc at 2.857, 1 Al at 2.865, 1 Sc at 2.873, 1 Al at 2.879, 4 Al at 2.890, 2 Sc at 2.891, 1 Al at 3.120", "bader_charge_e": -0.45}, {"element": "Al", "height_ang": -1.12, "neighbours_ang": "2 Al at 2.791, 1 Sc at 2.862, 2 Al at 2.869, 4 Al at 2.890, 2 Sc at 2.891, 1 Al at 3.113", "bader_charge_e": -0.36}, {"element": "Al", "height_ang": 1.22, "neighbours_ang": "1 Al at 2.791, 1 Sc at 2.857, 1 Al at 2.865, 1 Sc at 2.873, 1 Al at 2.879, 4 Al at 2.890, 2 Sc at 2.891, 1 Al at 3.120", "bader_charge_e": -0.45}, {"element": "Al", "height_ang": 1.22, "neighbours_ang": "2 Al at 2.791, 1 Sc at 2.862, 2 Al at 2.869, 4 Al at 2.890, 2 Sc at 2.891, 1 Al at 3.113", "bader_charge_e": -0.36}, {"element": "Sc", "height_ang": 1.31, "neighbours_ang": "2 Al at 2.791, 1 Al at 2.805, 2 Al at 2.873, 6 Al at 2.891, 1 Sc at 3.260", "bader_charge_e": 1.25}], "cell_ang": [[5.779, 0.0, 0.0], [2.89, 5.005, 0.0], [1.777, 1.026, 23.052]], "atoms_ang": ["Al 4.335 4.171 1.063", "Al 5.779 1.668 1.063", "Al 7.224 4.171 1.063", "Sc 2.890 1.668 1.062", "Al 4.335 0.834 3.355", "Al 2.890 3.337 3.355", "Al 1.445 0.834 3.352", "Sc 5.779 3.337 3.345", "Al 7.224 2.503 5.643", "Al 5.779 5.005 5.643", "Al 4.335 2.503 5.644", "Sc 8.669 5.005 5.647", "Al 4.335 4.171 7.939", "Al 5.779 1.668 7.939", "Al 7.224 4.171 7.922", "Sc 2.890 1.668 7.948", "Al 4.335 0.834 10.268", "Al 2.890 3.337 10.268", "Al 1.445 0.834 10.273", "Sc 5.779 3.337 10.177", "Al 6.112 1.860 12.619", "Al 4.667 4.363 12.619", "Al 3.222 1.860 12.614", "Sc 7.557 4.363 12.710", "Al 3.222 3.529 14.947", "Al 4.667 1.026 14.947", "Al 6.112 3.529 14.965", "Sc 1.777 1.026 14.938", "Al 6.112 5.197 17.244", "Al 7.557 2.694 17.244", "Al 9.002 5.197 17.243", "Sc 4.667 2.694 17.240", "Al 6.112 1.860 19.532", "Al 4.667 4.363 19.532", "Al 3.222 1.860 19.534", "Sc 7.557 4.363 19.542", "Al 3.222 3.529 21.824", "Al 4.667 1.026 21.824", "Al 6.112 3.529 21.824", "Sc 1.777 1.026 21.825"]}}, "energy_at_the_straight_path's_end_mJ_per_m2": {"r2SCAN": 708, "PBEsol": 663, "RPBE": 602, "LDA": 709}, "perfect_crystal_r2SCAN": {"space_group": "Pm-3m (221)", "unstrained_cell_to_which_the_indices_refer": {"a_ang": 4.087, "b_ang": 4.087, "c_ang": 4.087, "alpha": 90.0, "beta": 90.0, "gamma": 90.0}, "bulk_modulus_at_fixed_shape_and_sites_GPa": 94, "stress_xx_yy_zz_GPa_tension_positive": [-1.3, -1.3, -6.8], "atoms": [{"element": "Al", "neighbours_ang": "4 Al at 2.832, 2 Sc at 2.832, 4 Al at 2.890, 2 Sc at 2.890", "bader_charge_e": -0.41}, {"element": "Sc", "neighbours_ang": "6 Al at 2.832, 6 Al at 2.890", "bader_charge_e": 1.23}]}, "run_times": ["r²SCAN relaxation of the perfect crystal, in the DFT code (4 atoms): 14 s on 8 vCPUs (AMD EPYC).", "a search of paths of slip on the learned potential PET-MAD (24 atoms): 31 s on 16 vCPUs (AMD EPYC).", "r²SCAN single points of the perfect crystal, in the DFT code (40 atoms): 265 s on 8 vCPUs (AMD EPYC 9755).", "r²SCAN relaxations and single points along a slip, in the DFT code, 12 runs (40 atoms): 293 to 719 s each on 16 vCPUs (AMD EPYC 9755, Intel Xeon 6975P-C).", "PBEsol search for the perfect crystal's volume, in the DFT code (4 atoms): 5 s on 8 vCPUs (AMD EPYC).", "PBEsol single points on r²SCAN's structures, in the DFT code (40 atoms): 330 s on 16 vCPUs (Intel Xeon 6975P-C).", "RPBE search for the perfect crystal's volume, in the DFT code (4 atoms): 6 s on 8 vCPUs (AMD EPYC).", "RPBE single points on r²SCAN's structures, in the DFT code (40 atoms): 330 s on 16 vCPUs (AMD EPYC 9755).", "LDA search for the perfect crystal's volume, in the DFT code (4 atoms): 5 s on 8 vCPUs (AMD EPYC).", "LDA single points on r²SCAN's structures, in the DFT code (40 atoms): 290 s on 16 vCPUs (AMD EPYC 9755)."]}